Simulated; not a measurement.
{"series": "In at the grain boundaries of Ni (fcc)", "what_changes": "the boundary", "about": "These values are gathered from the members' own records, and the series may have further members that aren't given here. A pair of members is compared in the methods that have both. The methods disagree on it if two put it in opposite orders, each by more than any stated margin, and it's otherwise too close to tell if one is within that margin. Signs are counted likewise. A percentage is null where the mean size is within the margin. Agreement between methods doesn't show that they're right.", "quantities": [{"quantity": "segregation energy, in eV: the guest's lowest form at the boundary less its lowest in the bulk, so negative where it's bound", "methods_and_checks": ["In our tests on 14 cases in metals, twice the area moved the lowest segregation energy by 0.04 eV on average (6% of the mean size, and at most 0.20 eV), and the change in the work of separation by 0.05 eV on average (5% of the mean size, and at most 0.39 eV). Harder searches on other potentials found a form over 0.05 eV lower, in the bulk or at the boundary, in none of 40 random cases, and on the faces in 1 of 40. This sort missed its lab check, of segregation energies in metals. Differences between guests' enthalpies in one metal were off by 0.43 eV, or 139% of their measured size. The median of three of our higher-energy boundaries stood for a polycrystal. Ours is the lowest site's energy at 0 K, while a measurement is made hot, and averages over many sites."], "members": [{"member": "Σ9 (221)[1-10] symmetric tilt boundary"}, {"member": "Σ5 (310)[001] symmetric tilt boundary"}, {"member": "Σ5 (210)[001] symmetric tilt boundary"}]}, {"quantity": "change in the ideal work of separation, in eV for each guest, when the boundary is parted into two free faces, with the guest in its lowest form on or just under either face", "methods_and_checks": ["In our tests on 14 cases in metals, twice the area moved the lowest segregation energy by 0.04 eV on average (6% of the mean size, and at most 0.20 eV), and the change in the work of separation by 0.05 eV on average (5% of the mean size, and at most 0.39 eV). Harder searches on other potentials found a form over 0.05 eV lower, in the bulk or at the boundary, in none of 40 random cases, and on the faces in 1 of 40. This sort passed its lab check, of the sign of a guest's effect on cohesion in metals. Most of those measurements are loose, and the size of the change is unchecked."], "members": [{"member": "Σ9 (221)[1-10] symmetric tilt boundary"}, {"member": "Σ5 (310)[001] symmetric tilt boundary"}, {"member": "Σ5 (210)[001] symmetric tilt boundary"}]}]}